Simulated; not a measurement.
{"formula": "Y4AlGe3", "space_group": "Pmm2", "property": "plasma frequency and Fermi velocity", "method": {"name": "r²SCAN", "program": "The DFT code and BoltzTraP2 26.3.1", "known_error": "In our tests on 28 metals, its plasma frequencies missed the measured ones by 13% in the median and were mostly too high, most of all in the magnets Fe and FeSn, at 1.7 and 2.6 times the measured."}, "notes": ["BoltzTraP2 interpolated the bands from 480 irreducible k-points. The sums over the Fermi surface are at 300 K, without spin–orbit coupling. The plasma frequency is Drude's, unscreened. All electrons are taken to have one mean free path λ, which isn't calculated. Correlations that make electrons heavier are left out."], "values": {"plasma_frequency_eV": 3.35, "rms_fermi_velocity_1e5_m_per_s": 4.31, "resistivity_times_mean_free_path_1e-16_ohm_m2": 19.5, "lowest_plasma_frequency_eV": 1.72, "highest_plasma_frequency_eV": 4.97, "resistivity_times_mean_free_path_along_best_axis_1e-16_ohm_m2": 8.8, "resistivity_times_mean_free_path_along_worst_axis_1e-16_ohm_m2": 70.3}, "structure": {"cell": {"a": 3.975, "b": 4.33, "c": 10.819}, "sites": [["Y", "1a", 0, 0, 0], ["Y", "1b", 0, 0.5, 0.4962], ["Y", "1c", 0.5, 0, 0.2755], ["Y", "1d", 0.5, 0.5, 0.7794], ["Al", "1a", 0, 0, 0.7111], ["Ge", "1b", 0, 0.5, 0.2228], ["Ge", "1c", 0.5, 0, 0.5564], ["Ge", "1d", 0.5, 0.5, 0.0564]], "relaxed_in": "r²SCAN", "starting_structure": "a guess, made by putting other elements into a structure that a learned potential had relaxed, and scaling its cell"}, "ground_state": {"method": "r²SCAN", "program": "dft", "energy_above_hull_meV_per_atom": 33, "magnetic_order": "none"}, "notes_on_the_results": {"notes": ["The plasma frequency is 4.97 eV along a, 2.45 along c and 1.72 along b, with a root mean square of 3.35. On their own k-mesh, these sums have 0.54 states per eV and atom at the Fermi level.", "The resistivity times λ is 8.80 × 10⁻¹⁶ Ω m² along a, 38.5 along c and 70.3 along b, with a harmonic mean of 19.5."]}, "run_times": {"this_property": ["r²SCAN single point with band energies (8 atoms, 240 k-points, bands at 82 k-points): 14 s on 4 vCPUs (AMD EPYC).", "r²SCAN single point with band energies, 4 runs (8 atoms, 240 k-points): from 8 s (bands at 198 k-points) to 23 s (bands at 320 k-points) on 16 vCPUs, summing to 50 s.", "BoltzTraP2, band interpolation and Boltzmann transport, 3 runs (8 atoms, 5 bands): from 3 s (82 irreducible k-points) to 4 s (480 irreducible k-points) on 4 vCPUs (Intel Xeon), summing to 11 s.", "Together these used 15 vCPU-minutes."]}}